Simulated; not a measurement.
{"property": "segregation of a dopant, solute or vacancy to a planar fault", "host": "InAs", "host_structure": "zinc-blende", "fault": "coherent twin boundary on (1 1 1)", "guest": "Ca on a site of In, at a charge of −1", "series": ["Guests on sites of In at the coherent twin boundary on (1 1 1) in zinc-blende InAs"], "definition": "A segregation energy is that of the cell with the guest at a site, less that with it at the reference, 8.4 Å from the fault's middle. A negative one means that the fault binds the guest. The twin is a rotated one, which keeps the crystal's polarity. The cell has a uniform background of opposite charge, and no free carriers. The record is for this charge alone, which needn't be the stable one. The fault is polar: in r²SCAN an electron's potential energy steps by +0.012 eV across it, as the height rises towards the cation face. So a negative guest lies 0.012 eV higher anywhere above the fault, until free carriers screen the step. Its energies are shifted to count from the crystal on the other side, with the repeated cell's own field taken out. Every method takes r²SCAN's step, so they agree more than they otherwise would.", "method": "r²SCAN, with plane waves and PAW, in a fixed periodic cell of 240 sites, in which the faults lie 18 Å apart and the guest 15.0 Å from its images. The learned potential PET-MAD, which knows no charge, relaxed 20 starts, with the guest or its neighbours pushed off each site. r²SCAN relaxed every atom, from each ideal site, shaken and without symmetry. The plane waves faded out smoothly about a cutoff of 390 eV, with Gaussian smearing of 0.01 eV, and energies are taken to zero width. The k-mesh was 2×2×1, shifted off Γ. The DFT code's search for lower electronic states ran on each final structure, and included magnetic ones. HSE06 and PBEsol repeated the main sites as single points on r²SCAN's structures, at 300 and 300 eV. The structures were scaled by 0.996 for PBEsol, which brings the pure host to that functional's own volume. There is no spin–orbit coupling, and no vibration or temperature. Neighbours are listed out to 3.23 Å, or to 1.22 times the nearest one's distance if that is more.", "known_errors": "No segregation energy has been checked against a measurement. Wider or longer cells moved ten guests' energies by 0.003 eV (3%) on average, and at most by 0.019. A search with about three times the starts, and harder shakes, changed one of 32 cases drawn at random by over 0.01 eV: an interstitial H, by 0.08. None of those guests had a lone pair.", "segregation_energy_on_the_site_nearest_the_fault's_middle_eV": {"r2SCAN": -0.045, "HSE06": -0.041, "PBEsol": -0.05}, "agreement": "The methods agree on the sign. They span 0.009, or 20% of their mean size.", "sites": [{"height_ang": -1.33, "segregation_energy_eV": {"r2SCAN": -0.045, "HSE06": -0.041, "PBEsol": -0.05}, "r2SCAN": {"without_the_guest": {"stacking": "hexagonal", "neighbours_ang": "3 As at 2.647, 1 As at 2.654", "bader_charge_e": 0.85}, "neighbours_ang": "4 As at 2.794", "move_off_the_site_ang": 0.03, "bader_charge_e": 1.43, "gap_on_a_mesh_that_misses_the_band_edges_eV": 1.1}}, {"height_ang": 2.21, "segregation_energy_eV": {"r2SCAN": -0.033, "HSE06": -0.029, "PBEsol": -0.03}, "r2SCAN": {"without_the_guest": {"stacking": "cubic", "neighbours_ang": "4 As at 2.645", "bader_charge_e": 0.85}, "neighbours_ang": "3 As at 2.795, 1 As at 2.812", "move_off_the_site_ang": 0.06, "bader_charge_e": 1.43, "gap_on_a_mesh_that_misses_the_band_edges_eV": 1.1}}, {"height_ang": -4.86, "segregation_energy_eV": {"r2SCAN": -0.004}, "r2SCAN": {"without_the_guest": {"stacking": "cubic", "neighbours_ang": "4 As at 2.645", "bader_charge_e": 0.85}, "neighbours_ang": "4 As at 2.792", "move_off_the_site_ang": 0.01, "bader_charge_e": 1.43, "gap_on_a_mesh_that_misses_the_band_edges_eV": 1.11}}, {"height_ang": 5.73, "segregation_energy_eV": {"r2SCAN": 0.012}, "r2SCAN": {"without_the_guest": {"stacking": "cubic", "neighbours_ang": "4 As at 2.645", "bader_charge_e": 0.84}, "neighbours_ang": "4 As at 2.793", "move_off_the_site_ang": 0.02, "bader_charge_e": 1.43, "gap_on_a_mesh_that_misses_the_band_edges_eV": 1.11}}, {"height_ang": -8.38, "role": "the reference", "stands_at_eV": 0.0, "r2SCAN": {"without_the_guest": {"stacking": "cubic", "neighbours_ang": "4 As at 2.645", "bader_charge_e": 0.84}, "neighbours_ang": "4 As at 2.793", "move_off_the_site_ang": 0.02, "bader_charge_e": 1.43, "gap_on_a_mesh_that_misses_the_band_edges_eV": 1.11}}], "clean_fault_r2SCAN": {"energy_mJ_per_m2": 13.7, "expansion_along_the_normal_ang": 0.008, "volume_for_each_site_ang3": 28.51}, "perfect_crystal_r2SCAN": {"space_group": "F-43m (216)", "unstrained_cell_to_which_the_indices_refer": {"a_ang": 6.109, "b_ang": 6.109, "c_ang": 6.109, "alpha": 90.0, "beta": 90.0, "gamma": 90.0}, "bulk_modulus_at_fixed_shape_and_sites_GPa": 57, "unstrained_gap_eV": 0.09}, "structures_r2SCAN": {"about": "The atoms are those nearest the guest, in Å from it, with z along the fault's normal.", "cell_ang": [[12.959, -7.482, 0.0], [0.0, 14.964, 0.0], [0.0, 0.0, 35.287]], "at_a_height_of_-1.33_ang": ["Ca 0.000 0.000 0.000", "As 2.268 1.309 -0.975", "As -0.001 -0.001 2.794", "As 0.000 -2.619 -0.975", "As -2.269 1.309 -0.975", "In 2.155 1.244 3.554", "In -2.157 1.244 3.555", "In -0.001 -2.491 3.555", "In 2.211 3.744 -0.062", "In 4.348 0.042 -0.062", "In -2.138 -3.787 -0.062", "In 2.138 -3.787 -0.062", "In -4.349 0.042 -0.062", "In -2.211 3.745 -0.062", "In 2.204 1.272 -3.574", "In -0.001 -2.546 -3.574", "In -2.205 1.272 -3.574"], "at_the_reference": ["Ca 0.000 0.000 0.000", "As 2.272 1.312 -0.953", "As 0.000 -2.624 -0.953", "As -2.272 1.312 -0.953", "As 0.001 0.000 2.795", "In -2.153 -1.243 3.560", "In 2.154 -1.243 3.560", "In 0.001 2.487 3.560", "In 2.206 3.747 -0.044", "In -2.142 -3.783 -0.044", "In 2.144 -3.783 -0.044", "In -4.347 0.036 -0.044", "In 4.348 0.036 -0.044", "In -2.205 3.748 -0.044", "In 0.000 -2.547 -3.553", "In 2.206 1.274 -3.553", "In -2.205 1.274 -3.553"]}, "run_times": ["r²SCAN relaxation of the perfect crystal, in the DFT code (2 atoms): 10 s on 8 vCPUs (AMD EPYC).", "r²SCAN relaxation of a fault, with single points of it and of the perfect crystal, in the DFT code, 2 runs (20 to 40 atoms): 141 to 866 s each on 16 vCPUs (AMD EPYC, Intel Xeon).", "a search of a guest's sites and forms on the learned potential PET-MAD (240 atoms): 113 s on 16 vCPUs (AMD EPYC).", "r²SCAN runs of the wide cell without a guest, in the DFT code, 2 runs (240 atoms): 129 to 528 s each on 16 vCPUs (AMD EPYC, AMD EPYC 9755).", "r²SCAN relaxation and single point of a guest at one site, in the DFT code, 5 runs (240 atoms): 871 to 1,405 s each on 16 vCPUs (AMD EPYC, Intel Xeon).", "HSE06 single points on r²SCAN's structures, in the DFT code (240 atoms): 5,250 s on 32 vCPUs (AMD EPYC 9755).", "PBEsol search for the perfect crystal's volume, in the DFT code (2 atoms): 4 s on 8 vCPUs (AMD EPYC).", "PBEsol single points on r²SCAN's structures, in the DFT code, 3 runs (240 atoms): 594 to 710 s each on 16 vCPUs (Intel Xeon 6975P-C)."]}